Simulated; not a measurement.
{"solid": "NbI4", "about": "A crystal that was tested as a rival to conductors in their atomic layer deposition. It may be unstable, or no solid at these temperatures. It was relaxed from a database's structure, with no shaking. No other forms were searched, so this needn't be the lowest or the usual one.", "method": "Plane-wave PAW DFT, with no Hubbard U or spin–orbit coupling. rev-vdW-DF2 made the structures, and the other functionals are single points on those. Each energy had a search for lower electronic states, and is extrapolated to no smearing. optB88-vdW is close kin to rev-vdW-DF2, so their agreement shows little, and RPBE has no dispersion, which leaves layered and molecular crystals strained or unbound. Every functional's thermal terms come from rev-vdW-DF2's harmonic phonons (by phonopy), at a fixed volume, with no electronic, magnetic or configurational entropy. Melting, sublimation and other changes of phase are ignored.", "lab_check": "This sort of solid hasn't been checked against measurements here.", "formation_in_eV_an_atom": {"from": "solid Nb and I₂ as an ideal gas at 1 bar", "static_energy": {"rev-vdW-DF2": -0.795, "r²SCAN+rVV10": -0.896, "optB88-vdW": -0.868, "RPBE": -0.446}, "agreement_on_that": "The methods agree on the sign, and range over 0.45 eV an atom, or 60% of their mean.", "enthalpy_at_298_K": {"rev-vdW-DF2": -0.779, "r²SCAN+rVV10": -0.88, "optB88-vdW": -0.852, "RPBE": -0.431}, "free_energy_at_200_°C": {"rev-vdW-DF2": -0.468, "r²SCAN+rVV10": -0.569, "optB88-vdW": -0.54, "RPBE": -0.119}, "free_energy_at_300_°C": {"rev-vdW-DF2": -0.404, "r²SCAN+rVV10": -0.505, "optB88-vdW": -0.477, "RPBE": -0.055}, "free_energy_at_400_°C": {"rev-vdW-DF2": -0.342, "r²SCAN+rVV10": -0.443, "optB88-vdW": -0.414, "RPBE": 0.007}}, "in_rev-vdW-DF2": {"space_group": "Cmc2_1 (36)", "volume_in_Å³_an_atom": 36.34, "shortest_distances_in_Å": {"I–Nb": 2.717, "Nb–Nb": 3.291}, "structure": {"cell": {"a_Å": 7.691, "b_Å": 7.691, "c_Å": 14.126, "alpha": 90.0, "beta": 90.0, "gamma": 119.569}, "fractional_positions": "Nb 0.6621 0.9128 0.3769; Nb 0.3379 0.0872 0.8769; Nb 0.0872 0.3379 0.3769; Nb 0.9128 0.6621 0.8769; I 0.2575 0.2333 0.0361; I 0.2556 0.7444 0.4524; I 0.7667 0.7425 0.0361; I 0.5066 0.4934 0.8009; I 0.7361 0.2639 0.4643; I 0.7425 0.7667 0.5361; I 0.9949 0.5182 0.7175; I 0.9865 0.0135 0.7899; I 0.2639 0.7361 0.9643; I 0.4818 0.0051 0.7175; I 0.0051 0.4818 0.2175; I 0.5182 0.9949 0.2175; I 0.4934 0.5066 0.3009; I 0.0135 0.9865 0.2899; I 0.2333 0.2575 0.5361; I 0.7444 0.2556 0.9524"}, "phonons": {"atoms_in_the_supercell": 60, "highest_in_cm⁻¹_with_no_LO–TO_splitting": 231, "zero_point_energy_in_eV_an_atom": 0.019, "entropy_at_298_K_in_J/K_a_mole_of_formula_units": 237.9}}, "Kohn–Sham_gap_in_eV_on_the_k-mesh,_which_can_miss_the_band_edges_or_a_crossing": {"rev-vdW-DF2": 0.43, "r²SCAN+rVV10": 0.61, "optB88-vdW": 0.44, "RPBE": 0.47}, "run_times": ["rev-vdW-DF2 relaxation of a crystal (20 atoms): 22 s on 16 vCPUs (AMD EPYC).", "rev-vdW-DF2 single point, with a search for lower electronic states (20 atoms): 47 s on 16 vCPUs (AMD EPYC).", "r²SCAN+rVV10 single point, with a search for lower electronic states (20 atoms): 55 s on 16 vCPUs (AMD EPYC).", "optB88-vdW single point, with a search for lower electronic states (20 atoms): 34 s on 16 vCPUs (AMD EPYC).", "RPBE single point, with a search for lower electronic states (20 atoms): 26 s on 16 vCPUs (AMD EPYC).", "rev-vdW-DF2 forces for phonopy's finite displacements, in the DFT code (60 atoms): 368 s on 16 vCPUs (AMD EPYC)."]}